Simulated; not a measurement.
{"material": "F-43m CdTe(110) on Pnma La₂TiO₅(001)", "family": "junctions of semiconductors and insulators", "design": {"substrate": "La2TiO5", "film": "CdTe", "fit": 1}, "method": "One abrupt interface between two stoichiometric slabs in vacuum, at 0 K, with the film strained to the substrate. Indices are on the axes of each space group's standard setting. Each crystal was relaxed beforehand in r²SCAN+rVV10 in VASP. The learned potential PET-MAD ranked its faces and endings, and with D3 chose the arrangement, and but for magnetic metals and some other magnets set the film's thinning and inner displacements and each slab's far face, which DFT holds as they are. r²SCAN+rVV10 in our DFT code (PAW, 480 eV, dipole correction) relaxed up to 6 Å on each side of the interface, and the same atoms of each slab alone, for up to three pairs of endings. The values are those of the pair with the highest work of separation less the cost of its two cuts, which is the potential's less what the bare slabs gain in DFT. Band edges are those of the unstrained bulk crystals in HSE06, plus any spin–orbit shift from r²SCAN in VASP, lined up by the atoms' potentials in each slab's middle, and followed to the interface along any field there.", "check_against_measurements": {"summary": "The valence offsets were compared with published measurements on 103 pairs, whatever face was measured, and the conduction offsets on 40, many of them derived from measured gaps. They were 0.91 and 0.93 eV off (root mean square). Half of the valence offsets were within 0.38 eV, but 19 missed by over 1 eV, and the worst by 3.9 eV. Sorted afterwards, those with a face that is said to be made neutral by a partly filled plane, or with a warning of a field, did no better than predicting no change, and those with a gap of over 6 eV were about 1.2 eV off. The work and the dipole are unchecked. About a fifth of the library was added after this comparison: most of its magnets, ordered alloys and semimetals, every crystal of over 24 atoms, and those with Pr, Nd or a noble gas.", "properties": {"valence offset": {"bar": "missed, with a mean error in a change of 0.92 eV, against a bar of 0.35 and 1.76 for predicting no change", "least_change_taken_as_resolved": "0.95 eV"}, "conduction offset": {"bar": "missed, with a mean error in a change of 0.70 eV, against a bar of 0.35 and 1.42 for predicting no change", "least_change_taken_as_resolved": "0.95 eV"}}}, "known_limit": "Our DFT code often warns that a k-mesh, which is shifted off Γ, lacks the crystal's symmetry. For 107 bulk crystals with that warning, the HSE06 gaps were within 0.1 eV of VASP's. Its effect on the slabs is untested.", "warnings": ["Only those faces of La₂TiO₅ that have small cells were tried, so it may have one of lower energy.", "Nothing tests how far the two crystals would react in time, or whether this interface could be grown. Other faces, endings or oxygen contents can give very different values."], "substrate": {"formula": "La2TiO5", "space_group": "Pnma", "lattice_lengths_A": [10.996, 3.919, 11.378], "face": "(001)", "cells_in_the_ending": 1, "outer_planes_before_relaxing": "O, La at 0.3 Å, TiO₂ at 1.0 Å, O at 1.5 Å", "on_the_relaxed_bare_face": "each element's outermost atom lies at a depth of 0.0 Å for O, 0.4 Å for La and 0.9 Å for Ti", "hse06_gap_eV": 5.09, "r2scan_rvv10_gap_without_spin_orbit_coupling_eV": 3.82, "spin_orbit_coupling_included": true, "bare_ionisation_energy_eV": 6.31, "bare_electron_affinity_eV": 1.21}, "film": {"formula": "CdTe", "space_group": "F-43m", "lattice_lengths_A": [6.527, 6.527, 6.527], "face": "(110)", "cells_in_the_ending": 1, "outer_planes_before_relaxing": "CdTe, CdTe at 2.3 Å", "on_the_relaxed_bare_face": "each element's outermost atom lies at a depth of 0.0 Å for Te and 0.8 Å for Cd", "note": "The lattice lengths are the unstrained crystal's, and the bare levels the strained film's.", "hse06_gap_eV": 1.29, "r2scan_rvv10_gap_without_spin_orbit_coupling_eV": 1.17, "spin_orbit_coupling_included": true, "bare_ionisation_energy_eV": 5.4, "bare_electron_affinity_eV": 4.11}, "fit": "3 cells of CdTe(110) on 2 of La₂TiO₅(001), with [1-1-2] along [010], in 86.2 Å² and 188 atoms; the film is strained by −1.9% and −2.7% in the plane and +2.5% along its normal", "values": {"valence_offset_eV": 1.62, "conduction_offset_eV": -2.19, "work_of_separation_J_per_m2": 0.45, "shortest_distance_across_A": 2.14, "interface_dipole_eV": 0.71, "alignment": "straddling (type I), with the lower conduction edge in CdTe and the higher valence edge in CdTe"}, "standard_errors": {}, "definitions": {"valence_offset_eV": "The film's valence edge less the substrate's.", "conduction_offset_eV": "The film's conduction edge less the substrate's.", "work_of_separation_J_per_m2": "The energy to part the interface into two relaxed slabs, with the film still strained.", "shortest_distance_across_A": "The shortest distance between an atom of the substrate and one of the film.", "interface_dipole_eV": "How far joining raises the film's levels against the substrate's, from where a common vacuum level puts them."}, "search": ["the learned potential PET-MAD, with D3's dispersion, relaxed 48 placings of 3 pairs of endings, and has a work of separation of 0.51 J/m² for this one", "La₂TiO₅ ends, before relaxing and in one cell of its face, in O, La at 0.3 Å, TiO₂ at 1.0 Å, O at 1.5 Å", "CdTe ends, before relaxing and in one cell of its face, in CdTe, CdTe at 2.3 Å"], "other_endings": ["in the same DFT with La₂TiO₅ ending in O, La at 0.5 Å, O at 0.8 Å, TiO at 2.6 Å (the cut goes through a plane of TiO₂, and leaves it partly filled, with O), which ranks 0.08 J/m² behind: valence offset +1.39 eV, conduction offset −2.41 eV, dipole +1.11 eV and work of separation 0.47 J/m², with a bare ionisation energy of 5.69 eV for La₂TiO₅ and Cd–O nearest across (its joined cell's furthest atom, of O, moved 2.01 Å; less sure, for a rearranged joined cell)", "in the same DFT with La₂TiO₅ ending in La, O at 0.3 Å, TiO₂ at 2.0 Å, O at 2.6 Å, which ranks 0.24 J/m² behind: valence offset +0.48 eV, conduction offset −3.32 eV, dipole +1.43 eV and work of separation 0.26 J/m², with a bare ionisation energy of 4.45 eV for La₂TiO₅ and Cd–O nearest across (its joined cell's furthest atom, of Cd, moved 1.00 Å)"], "bonding": "shortest distance across 2.14 Å (Cd–O, the film's atom first); contacts within 1.17 times their covalent radii and 0.7 Å of both atoms' shortest: Cd–O 1.2 per nm² at 2.14 Å, Te–Ti 1.2 per nm² at 3.05 Å, Te–La 2.3 per nm² at 3.48–3.67 Å, Cd–La 1.2 per nm² at 3.89 Å", "structure": {"cell_A": [[7.839, 0.0, 0.0], [0.0, 10.996, 0.0], [0.0, 0.0, 60.48]], "symbols": "O La O O Ti O La O O La O Ti O O La O O La O O Ti O La O O La O Ti O O La O O La O O Ti O La O O La O Ti O O La O O La O O Ti O La O O La O Ti O O La O O La O O Ti O La O O La O Ti O O La O O La O O Ti O La O O La O Ti O O La O O La O O Ti O La O O La O Ti O O La O O La O O Ti O La O O La O Ti O O La O Cd Te Cd Te Cd Te Cd Te Cd Te Cd Te Cd Te Cd Te Cd Te Cd Te Cd Te Cd Te Cd Te Cd Te Cd Te Cd Te Cd Te Cd Te Cd Te Cd Te Cd Te Cd Te Cd Te Cd Te Cd Te Cd Te Cd Te Cd Te Cd Te Cd Te", "substrate_atoms": 128, "positions_from_the_learned_potential_A": [[2.94, 2.51, 7.5], [0.98, 3.83, 7.72], [2.94, 5.24, 8.36], [2.95, 8.78, 8.07], [0.97, 8.96, 8.49], [0.98, 10.55, 9.2], [2.94, 1.13, 9.4], [0.98, 2.5, 9.63], [0.98, 7.91, 9.93], [2.94, 6.41, 10.23], [0.98, 5.17, 11.02], [0.99, 3.42, 11.3], [2.94, 2.94, 11.32], [2.94, 10.93, 11.57], [0.98, 9.54, 11.99], [2.94, 8.01, 12.31], [0.98, 3.0, 13.09], [2.94, 1.49, 13.39], [0.98, 0.09, 13.86], [0.98, 8.11, 14.12], [2.94, 7.63, 14.15], [2.94, 5.91, 14.63], [0.98, 4.45, 15.14], [2.94, 3.09, 15.3], [2.94, 8.59, 15.78], [0.98, 9.94, 15.95], [2.94, 0.41, 16.45], [2.94, 2.13, 16.93], [0.98, 2.61, 16.97], [0.98, 5.59, 17.22], [2.94, 6.99, 17.69], [0.98, 8.5, 18.0], [2.94, 2.49, 18.78], [0.98, 4.0, 19.08], [2.94, 5.41, 19.55], [2.94, 8.38, 19.8], [0.98, 8.87, 19.84], [0.98, 10.59, 20.32], [2.94, 1.05, 20.83], [0.98, 2.41, 20.99], [0.98, 7.91, 21.47], [2.94, 6.55, 21.64], [0.98, 5.09, 22.14], [0.98, 3.37, 22.62], [2.94, 2.88, 22.66], [2.94, 10.9, 22.91], [0.98, 9.5, 23.38], [2.94, 7.99, 23.69], [0.97, 2.99, 24.45], [2.93, 1.44, 24.8], [0.95, 0.01, 25.23], [1.0, 7.2, 25.29], [2.84, 7.52, 25.5], [3.23, 5.9, 26.18], [0.98, 4.85, 26.21], [2.71, 3.11, 26.82], [2.72, 8.6, 27.0], [0.97, 10.17, 27.62], [3.02, 0.46, 27.34], [2.92, 2.0, 28.19], [1.02, 1.74, 28.8], [1.07, 5.81, 28.2], [3.09, 6.89, 28.84], [0.63, 8.72, 29.37], [6.86, 2.51, 7.5], [4.9, 3.83, 7.72], [6.86, 5.24, 8.36], [6.87, 8.78, 8.07], [4.89, 8.96, 8.49], [4.9, 10.55, 9.2], [6.86, 1.13, 9.4], [4.9, 2.5, 9.63], [4.9, 7.91, 9.93], [6.86, 6.41, 10.23], [4.9, 5.17, 11.02], [4.91, 3.42, 11.3], [6.86, 2.94, 11.32], [6.86, 10.93, 11.57], [4.9, 9.54, 11.99], [6.86, 8.01, 12.31], [4.9, 3.0, 13.09], [6.86, 1.49, 13.39], [4.9, 0.09, 13.86], [4.9, 8.11, 14.12], [6.86, 7.63, 14.15], [6.86, 5.91, 14.63], [4.9, 4.45, 15.14], [6.86, 3.09, 15.3], [6.86, 8.59, 15.78], [4.9, 9.94, 15.95], [6.86, 0.41, 16.45], [6.86, 2.13, 16.93], [4.9, 2.61, 16.97], [4.9, 5.59, 17.22], [6.86, 6.99, 17.69], [4.9, 8.5, 18.0], [6.86, 2.49, 18.78], [4.9, 4.0, 19.08], [6.86, 5.41, 19.55], [6.86, 8.38, 19.8], [4.9, 8.87, 19.84], [4.9, 10.59, 20.32], [6.86, 1.05, 20.83], [4.9, 2.41, 20.99], [4.9, 7.91, 21.47], [6.86, 6.55, 21.64], [4.9, 5.09, 22.14], [4.9, 3.37, 22.62], [6.86, 2.88, 22.66], [6.86, 10.9, 22.91], [4.9, 9.5, 23.38], [6.86, 7.99, 23.69], [4.91, 3.0, 24.5], [6.86, 1.46, 24.8], [4.93, 0.11, 25.14], [4.91, 8.14, 25.46], [6.74, 7.55, 25.48], [6.6, 5.91, 26.23], [4.9, 4.29, 26.83], [7.07, 3.1, 27.03], [7.09, 8.68, 26.85], [4.89, 9.85, 27.24], [6.73, 0.47, 27.68], [7.04, 2.01, 28.44], [4.69, 2.35, 28.55], [4.91, 5.49, 28.75], [6.9, 6.97, 28.77], [4.98, 8.24, 28.82], [5.28, 8.75, 52.14], [5.07, 6.13, 52.98], [0.88, 9.07, 50.48], [3.56, 9.92, 50.32], [4.87, 9.02, 48.03], [4.92, 6.22, 48.03], [6.18, 5.35, 45.66], [3.62, 9.89, 45.66], [4.87, 9.02, 43.3], [4.92, 6.22, 43.3], [0.96, 9.02, 40.93], [3.62, 9.89, 40.93], [4.87, 9.02, 38.57], [4.92, 6.22, 38.57], [0.96, 9.02, 36.2], [3.62, 9.89, 36.2], [4.76, 9.21, 33.7], [4.94, 6.35, 33.87], [0.99, 9.0, 31.46], [3.66, 9.89, 31.19], [0.05, 1.42, 52.14], [7.69, 9.8, 52.98], [3.5, 1.74, 50.48], [6.18, 2.59, 50.32], [7.49, 1.69, 48.03], [7.54, 9.89, 48.03], [0.96, 9.02, 45.66], [6.23, 2.56, 45.66], [7.49, 1.69, 43.3], [7.54, 9.89, 43.3], [3.57, 1.69, 40.93], [6.23, 2.56, 40.93], [7.49, 1.69, 38.57], [7.54, 9.89, 38.57], [3.57, 1.69, 36.2], [6.23, 2.56, 36.2], [7.53, 1.58, 33.89], [7.51, 9.8, 33.78], [3.89, 1.49, 31.96], [6.43, 2.38, 31.36], [2.66, 5.09, 52.14], [2.46, 2.47, 52.98], [6.11, 5.4, 50.48], [0.95, 6.26, 50.32], [2.26, 5.35, 48.03], [2.31, 2.56, 48.03], [3.57, 1.69, 45.66], [1.0, 6.22, 45.66], [2.26, 5.35, 43.3], [2.31, 2.56, 43.3], [6.18, 5.35, 40.93], [1.0, 6.22, 40.93], [2.26, 5.35, 38.57], [2.31, 2.56, 38.57], [6.18, 5.35, 36.2], [1.0, 6.22, 36.2], [2.33, 5.39, 33.94], [2.31, 2.6, 33.89], [6.51, 5.01, 32.09], [1.14, 6.1, 31.56]], "relaxed_positions_A": [[2.94, 2.51, 7.5], [0.98, 3.83, 7.72], [2.94, 5.24, 8.36], [2.95, 8.78, 8.07], [0.97, 8.96, 8.49], [0.98, 10.55, 9.2], [2.94, 1.13, 9.4], [0.98, 2.5, 9.63], [0.98, 7.91, 9.93], [2.94, 6.41, 10.23], [0.98, 5.17, 11.02], [0.99, 3.42, 11.3], [2.94, 2.94, 11.32], [2.94, 10.93, 11.57], [0.98, 9.54, 11.99], [2.94, 8.01, 12.31], [0.98, 3.0, 13.09], [2.94, 1.49, 13.39], [0.98, 0.09, 13.86], [0.98, 8.11, 14.12], [2.94, 7.63, 14.15], [2.94, 5.91, 14.63], [0.98, 4.45, 15.14], [2.94, 3.09, 15.3], [2.94, 8.59, 15.78], [0.98, 9.94, 15.95], [2.94, 0.41, 16.45], [2.94, 2.13, 16.93], [0.98, 2.61, 16.97], [0.98, 5.59, 17.22], [2.94, 6.99, 17.69], [0.98, 8.5, 18.0], [2.94, 2.49, 18.78], [0.98, 4.0, 19.08], [2.94, 5.41, 19.55], [2.94, 8.38, 19.8], [0.98, 8.87, 19.84], [0.98, 10.59, 20.32], [2.94, 1.05, 20.83], [0.98, 2.41, 20.99], [0.98, 7.91, 21.47], [2.94, 6.55, 21.64], [0.98, 5.09, 22.14], [0.98, 3.37, 22.62], [2.94, 2.88, 22.66], [2.94, 10.9, 22.91], [0.98, 9.5, 23.38], [2.94, 7.99, 23.69], [0.97, 3.0, 24.46], [2.93, 1.45, 24.8], [0.95, 0.0, 25.24], [0.99, 7.21, 25.32], [2.86, 7.51, 25.5], [3.21, 5.89, 26.23], [0.98, 4.84, 26.22], [2.72, 3.1, 26.84], [2.72, 8.61, 26.97], [0.97, 10.18, 27.59], [3.03, 0.46, 27.36], [2.92, 2.0, 28.22], [1.02, 1.75, 28.82], [1.03, 5.78, 28.23], [3.06, 6.9, 28.79], [0.73, 8.68, 29.37], [6.86, 2.51, 7.5], [4.9, 3.83, 7.72], [6.86, 5.24, 8.36], [6.87, 8.78, 8.07], [4.89, 8.96, 8.49], [4.9, 10.55, 9.2], [6.86, 1.13, 9.4], [4.9, 2.5, 9.63], [4.9, 7.91, 9.93], [6.86, 6.41, 10.23], [4.9, 5.17, 11.02], [4.91, 3.42, 11.3], [6.86, 2.94, 11.32], [6.86, 10.93, 11.57], [4.9, 9.54, 11.99], [6.86, 8.01, 12.31], [4.9, 3.0, 13.09], [6.86, 1.49, 13.39], [4.9, 0.09, 13.86], [4.9, 8.11, 14.12], [6.86, 7.63, 14.15], [6.86, 5.91, 14.63], [4.9, 4.45, 15.14], [6.86, 3.09, 15.3], [6.86, 8.59, 15.78], [4.9, 9.94, 15.95], [6.86, 0.41, 16.45], [6.86, 2.13, 16.93], [4.9, 2.61, 16.97], [4.9, 5.59, 17.22], [6.86, 6.99, 17.69], [4.9, 8.5, 18.0], [6.86, 2.49, 18.78], [4.9, 4.0, 19.08], [6.86, 5.41, 19.55], [6.86, 8.38, 19.8], [4.9, 8.87, 19.84], [4.9, 10.59, 20.32], [6.86, 1.05, 20.83], [4.9, 2.41, 20.99], [4.9, 7.91, 21.47], [6.86, 6.55, 21.64], [4.9, 5.09, 22.14], [4.9, 3.37, 22.62], [6.86, 2.88, 22.66], [6.86, 10.9, 22.91], [4.9, 9.5, 23.38], [6.86, 7.99, 23.69], [4.91, 3.01, 24.51], [6.86, 1.46, 24.8], [4.92, 0.11, 25.13], [4.91, 8.11, 25.47], [6.76, 7.54, 25.48], [6.6, 5.89, 26.23], [4.9, 4.27, 26.82], [7.07, 3.09, 27.04], [7.08, 8.66, 26.88], [4.89, 9.84, 27.21], [6.73, 0.47, 27.66], [7.02, 2.0, 28.44], [4.7, 2.34, 28.57], [4.93, 5.5, 28.75], [6.88, 6.99, 28.75], [4.95, 8.26, 28.84], [5.31, 8.75, 52.2], [5.11, 6.13, 53.04], [0.92, 9.06, 50.54], [3.6, 9.92, 50.39], [4.91, 9.01, 48.09], [4.96, 6.22, 48.09], [6.22, 5.35, 45.72], [3.65, 9.88, 45.72], [4.91, 9.01, 43.36], [4.96, 6.22, 43.36], [0.99, 9.01, 41.0], [3.65, 9.88, 40.99], [4.91, 9.01, 38.63], [4.96, 6.22, 38.63], [0.99, 9.01, 36.27], [3.65, 9.88, 36.26], [4.82, 9.2, 33.76], [4.96, 6.34, 33.95], [1.06, 8.94, 31.47], [3.73, 9.9, 31.3], [0.08, 1.42, 52.2], [7.72, 9.79, 53.04], [3.53, 1.73, 50.54], [6.21, 2.59, 50.39], [7.52, 1.68, 48.09], [7.57, 9.88, 48.09], [0.99, 9.01, 45.72], [6.26, 2.55, 45.72], [7.52, 1.68, 43.36], [7.57, 9.88, 43.36], [3.6, 1.68, 41.0], [6.26, 2.55, 40.99], [7.52, 1.68, 38.63], [7.57, 9.88, 38.63], [3.6, 1.68, 36.27], [6.26, 2.55, 36.26], [7.51, 1.58, 33.88], [7.59, 9.8, 33.83], [3.88, 1.49, 32.1], [6.4, 2.4, 31.4], [2.7, 5.08, 52.2], [2.5, 2.46, 53.04], [6.14, 5.4, 50.54], [0.98, 6.25, 50.39], [2.3, 5.35, 48.09], [2.34, 2.55, 48.09], [3.6, 1.68, 45.72], [1.04, 6.22, 45.72], [2.3, 5.35, 43.36], [2.34, 2.55, 43.36], [6.22, 5.35, 41.0], [1.04, 6.22, 40.99], [2.3, 5.35, 38.63], [2.34, 2.55, 38.63], [6.22, 5.35, 36.27], [1.04, 6.22, 36.26], [2.34, 5.41, 33.97], [2.29, 2.61, 34.01], [6.5, 5.03, 32.09], [1.17, 6.05, 31.58]], "largest_force_eV_per_A": 0.062}, "run_times": ["structure search with the learned potential PET-MAD and D3 (188 atoms): 416 s on 16 vCPUs (Intel Xeon).", "r²SCAN+rVV10 potentials and edges of a bulk crystal in our DFT code, 2 runs (2 to 32 atoms): 4 to 9 s each on 16 vCPUs (AMD EPYC).", "HSE06 band edges of a bulk crystal in our DFT code (32 atoms): 17 s on 60 vCPUs (AMD EPYC).", "HSE06 band edges of a bulk crystal in our DFT code (2 atoms): 9 s on 16 vCPUs (AMD EPYC).", "r²SCAN+rVV10 relaxation of a slab in our DFT code, 8 runs (60 to 188 atoms): 41 to 3,789 s each on 16 vCPUs (AMD EPYC, Intel Xeon).", "r²SCAN+rVV10 single point of a slab in our DFT code, 7 runs (60 to 188 atoms): 56 to 994 s each on 16 vCPUs (AMD EPYC, Intel Xeon)."]}